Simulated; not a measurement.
{"formula": "CrBrF6", "space_group": "P2_1", "property": "Bader charges", "method": {"name": "r²SCAN+rVV10, with Bader's analysis of the density", "program": "our DFT code", "known_error": "In our tests on over 100 crystals, our DFT code's and VASP's mean charges of an element differed by 0.01 e in the median, and by about 0.3 e at most, in perchlorates, where our DFT code's match a calculation with all the electrons."}, "notes": ["Sites are numbered by element in the order of the structure's list, and are given only where an element's atoms differ by 0.05 e or more.", "A Bader charge is not an oxidation state: in a salt it's usually smaller, and in an alloy it also counts how the atoms share the space.", "Our own script averages the atoms' charges, and gives any maximum of the density on a bond between two like atoms of a non-metal or metalloid to those atoms.", "The remaining notes are on the crystal's structure and ground state.", "Without a U, the gap in r²SCAN+rVV10 of a compound with moments on an open d shell can be several times too narrow.", "r²SCAN+rVV10 can choose the wrong magnetic order, or give one to a crystal that really has none."], "caution": "The crystal's structure or ground state is in some doubt; see the notes after the results.", "structure": {"cell": {"a": 4.646, "b": 4.622, "c": 10.786, "beta": 96.26}, "sites": [["Cr", "2a", 0.2325, 0, 0.4365], ["Br", "2a", 0.2382, 0.5394, 0.1845], ["F", "2a", -0.012, 0.2851, 0.6901], ["F", "2a", 0.1203, 0.809, 0.0739], ["F", "2a", 0.0656, 0.7819, 0.5624], ["F", "2a", 0.4249, 0.3572, 0.0735], ["F", "2a", 0.3968, 0.2001, 0.3083], ["F", "2a", 0.4653, 0.2194, 0.5608]], "relaxed_in": "r²SCAN+rVV10", "starting_structure": "a guess, made by putting other elements into another crystal's structure, and relaxing or resizing it with learned potentials"}, "values": {"mean_charges_e": {"Cr": 2.07, "Br": 1.6, "F": -0.61}, "charges_of_unlike_sites_e": {"F1": -0.63, "F2": -0.49, "F3": -0.7, "F4": -0.49, "F5": -0.64, "F6": -0.7}, "mean_basin_volumes_Å3": {"Cr": 7.4, "Br": 19.5, "F": 13.9}}, "ground_state": {"method": "r²SCAN+rVV10", "program": "our DFT code", "energy_above_hull_meV_per_atom": 20, "magnetic_order": "antiferromagnetic"}, "notes_on_the_results": {"notes": ["The basins leave out 4% of the cell, where the density is under 0.001 electrons per bohr³.", "The remaining notes are on the crystal's structure and ground state.", "The crystal's relaxation moved far from the starting structure."]}, "run_times": {"this_property": ["Our DFT code, r²SCAN+rVV10 single point with Bader charges (16 atoms, 168 k-points, spin-polarised): 71 s on 16 vCPUs (Intel Xeon)."]}}